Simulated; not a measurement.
{"material": "Fm-3m CaF₂(111) on Cmcm InVO₄(010)", "family": "junctions of semiconductors and insulators", "design": {"substrate": "InVO4", "film": "CaF2", "fit": 1}, "method": "One abrupt interface between two stoichiometric slabs in vacuum, at 0 K, with the film strained to the substrate. Indices are on the axes of each space group's standard setting. Each crystal was relaxed beforehand in r²SCAN+rVV10 in VASP. The learned potential PET-MAD ranked its faces and endings, and with D3 chose the arrangement, and but for magnetic metals and some other magnets set the film's thinning and inner displacements and each slab's far face, which DFT holds as they are. r²SCAN+rVV10 in our DFT code (PAW, 480 eV, dipole correction) relaxed up to 6 Å on each side of the interface, and the same atoms of each slab alone, for up to three pairs of endings. The values are those of the pair with the highest work of separation less the cost of its two cuts, which is the potential's less what the bare slabs gain in DFT. Band edges are those of the unstrained bulk crystals in HSE06, plus any spin–orbit shift from r²SCAN in VASP, lined up by the atoms' potentials in each slab's middle, and followed to the interface along any field there.", "check_against_measurements": {"summary": "The valence offsets were compared with published measurements on 103 pairs, whatever face was measured, and the conduction offsets on 40, many of them derived from measured gaps. They were 0.91 and 0.93 eV off (root mean square). Half of the valence offsets were within 0.38 eV, but 19 missed by over 1 eV, and the worst by 3.9 eV. Sorted afterwards, those with a face that is said to be made neutral by a partly filled plane, or with a warning of a field, did no better than predicting no change, and those with a gap of over 6 eV were about 1.2 eV off. The work and the dipole are unchecked. About a fifth of the library was added after this comparison: most of its magnets, ordered alloys and semimetals, every crystal of over 24 atoms, and those with Pr, Nd or a noble gas.", "properties": {"valence offset": {"bar": "missed, with a mean error in a change of 0.92 eV, against a bar of 0.35 and 1.76 for predicting no change", "least_change_taken_as_resolved": "0.95 eV"}, "conduction offset": {"bar": "missed, with a mean error in a change of 0.70 eV, against a bar of 0.35 and 1.42 for predicting no change", "least_change_taken_as_resolved": "0.95 eV"}}}, "known_limit": "Our DFT code often warns that a k-mesh, which is shifted off Γ, lacks the crystal's symmetry. For 107 bulk crystals with that warning, the HSE06 gaps were within 0.1 eV of VASP's. Its effect on the slabs is untested.", "warnings": ["Nothing tests how far the two crystals would react in time, or whether this interface could be grown. Other faces, endings or oxygen contents can give very different values."], "caution": "Some of these results are doubtful; see the notes after them.", "substrate": {"formula": "InVO4", "space_group": "Cmcm", "lattice_lengths_A": [5.751, 8.446, 6.621], "face": "(010)", "cells_in_the_ending": 1, "outer_planes_before_relaxing": "O₂, V at 0.9 Å, In₂O₂ at 2.0 Å, O₂ at 2.3 Å", "on_the_relaxed_bare_face": "each element's outermost atom lies at a depth of 0.0 Å for O, 1.1 Å for V and 2.2 Å for In", "hse06_gap_eV": 4.65, "r2scan_rvv10_gap_without_spin_orbit_coupling_eV": 3.53, "spin_orbit_coupling_included": true, "bare_ionisation_energy_eV": 10.2, "bare_electron_affinity_eV": 5.55}, "film": {"formula": "CaF2", "space_group": "Fm-3m", "lattice_lengths_A": [5.427, 5.427, 5.427], "face": "(111)", "cells_in_the_ending": 1, "outer_planes_before_relaxing": "F, Ca at 0.8 Å, F at 1.6 Å", "on_the_relaxed_bare_face": "each element's outermost atom lies at a depth of 0.0 Å for F and 0.8 Å for Ca", "note": "The lattice lengths are the unstrained crystal's, and the bare levels the strained film's.", "hse06_gap_eV": 9.49, "r2scan_rvv10_gap_without_spin_orbit_coupling_eV": 7.94, "spin_orbit_coupling_included": false, "bare_ionisation_energy_eV": 9.68, "bare_electron_affinity_eV": 0.19}, "fit": "6 cells of CaF₂(111) on 2 of InVO₄(010), with [1-21] along [001], in 76.2 Å² and 228 atoms; the film is strained by −0.1% and −0.4% in the plane and +0.3% along its normal", "values": {"valence_offset_eV": -0.97, "conduction_offset_eV": 3.87, "work_of_separation_J_per_m2": 0.68, "shortest_distance_across_A": 2.07, "interface_dipole_eV": -1.49, "alignment": "straddling (type I), with the lower conduction edge in InVO₄ and the higher valence edge in InVO₄"}, "standard_errors": {}, "definitions": {"valence_offset_eV": "The film's valence edge less the substrate's.", "conduction_offset_eV": "The film's conduction edge less the substrate's.", "work_of_separation_J_per_m2": "The energy to part the interface into two relaxed slabs, with the film still strained.", "shortest_distance_across_A": "The shortest distance between an atom of the substrate and one of the film.", "interface_dipole_eV": "How far joining raises the film's levels against the substrate's, from where a common vacuum level puts them."}, "search": ["the learned potential PET-MAD, with D3's dispersion, relaxed 32 placings, and has a work of separation of 0.66 J/m² for this one", "InVO₄ ends, before relaxing and in one cell of its face, in O₂, V at 0.9 Å, In₂O₂ at 2.0 Å, O₂ at 2.3 Å", "CaF₂ ends, before relaxing and in one cell of its face, in F, Ca at 0.8 Å, F at 1.6 Å"], "other_endings": [], "bonding": "shortest distance across 2.07 Å (F–In, the film's atom first); contacts within 1.17 times their covalent radii and 0.7 Å of both atoms' shortest: F–In 1.3 per nm² at 2.07 Å, F–V 1.3 per nm² at 2.15 Å, Ca–O 5.3 per nm² at 2.37–2.56 Å", "structure": {"cell_A": [[0.0, 6.621, 0.0], [-11.502, 0.0, 0.0], [0.0, 0.0, 53.76]], "symbols": "O O V O O In In O O V O O O O V O O In In O O V O O O O V O O In In O O V O O O O V O O In In O O V O O O O V O O In In O O V O O O O V O O In In O O V O O O O V O O In In O O V O O O O V O O In In O O V O O O O V O O In In O O V O O O O V O O In In O O V O O F Ca F F Ca F F Ca F F Ca F F Ca F F Ca F F Ca F F Ca F F Ca F F Ca F F Ca F F Ca F F Ca F F Ca F F Ca F F Ca F F Ca F F Ca F F Ca F F Ca F F Ca F F Ca F F Ca F F Ca F F Ca F F Ca F F Ca F F Ca F F Ca F F Ca F F Ca F F Ca F F Ca F F Ca F F Ca F F Ca F", "substrate_atoms": 120, "positions_from_the_learned_potential_A": [[-2.87, 3.61, 7.05], [-2.87, 6.29, 7.02], [-2.88, 4.96, 7.93], [-1.33, 4.97, 8.97], [-4.44, 4.97, 8.95], [-5.76, 3.35, 9.26], [-5.76, 6.58, 9.26], [-4.41, 1.65, 9.31], [-1.35, 1.66, 9.31], [-2.88, 1.66, 10.27], [-2.88, 2.99, 11.25], [-2.88, 0.32, 11.25], [-5.75, 3.58, 11.36], [-5.75, 6.35, 11.36], [-5.75, 4.97, 12.27], [-4.28, 4.97, 13.22], [-1.48, 4.97, 13.22], [-2.88, 3.31, 13.4], [-2.88, 0.0, 13.4], [-1.48, 1.66, 13.59], [-4.28, 1.66, 13.59], [-5.75, 1.66, 14.57], [-5.75, 3.03, 15.51], [-5.75, 0.28, 15.51], [-2.88, 3.59, 15.52], [-2.88, 6.34, 15.52], [-2.88, 4.97, 16.46], [-1.4, 4.97, 17.44], [-4.35, 4.97, 17.44], [-5.75, 3.31, 17.63], [-5.75, 0.0, 17.63], [-4.35, 1.66, 17.81], [-1.4, 1.66, 17.81], [-2.88, 1.66, 18.79], [-2.88, 3.03, 19.74], [-2.88, 0.28, 19.74], [-5.75, 3.59, 19.74], [-5.75, 6.34, 19.74], [-5.75, 4.97, 20.69], [-4.28, 4.97, 21.67], [-1.48, 4.97, 21.67], [-2.88, 3.31, 21.85], [-2.88, 0.0, 21.85], [-1.48, 1.66, 22.03], [-4.28, 1.66, 22.03], [-5.74, 1.64, 23.02], [-5.71, 2.89, 24.1], [-5.74, 0.19, 23.84], [-2.94, 3.64, 23.94], [-2.94, 6.34, 23.97], [-2.92, 4.97, 24.91], [-1.4, 4.98, 25.81], [-4.38, 4.95, 25.95], [-5.69, 3.22, 26.29], [-5.76, 6.59, 25.93], [-4.32, 1.43, 26.57], [-1.59, 1.91, 25.78], [-2.6, 1.66, 27.2], [-2.55, 3.15, 27.82], [-1.43, 0.42, 27.76], [-8.62, 3.61, 7.05], [-8.62, 6.29, 7.02], [-8.63, 4.96, 7.93], [-7.08, 4.97, 8.97], [-10.19, 4.97, 8.95], [-0.01, 3.35, 9.26], [-0.01, 6.58, 9.26], [-10.16, 1.65, 9.31], [-7.11, 1.66, 9.31], [-8.63, 1.66, 10.27], [-8.63, 2.99, 11.25], [-8.63, 0.32, 11.25], [-11.5, 3.58, 11.36], [-11.5, 6.35, 11.36], [-11.5, 4.97, 12.27], [-10.03, 4.97, 13.22], [-7.23, 4.97, 13.22], [-8.63, 3.31, 13.4], [-8.63, 0.0, 13.4], [-7.23, 1.66, 13.59], [-10.03, 1.66, 13.59], [0.0, 1.66, 14.57], [0.0, 3.03, 15.51], [0.0, 0.28, 15.51], [-8.63, 3.59, 15.52], [-8.63, 6.34, 15.52], [-8.63, 4.97, 16.46], [-7.15, 4.97, 17.44], [-10.1, 4.97, 17.44], [0.0, 3.31, 17.63], [0.0, 0.0, 17.63], [-10.1, 1.66, 17.81], [-7.15, 1.66, 17.81], [-8.63, 1.66, 18.79], [-8.63, 3.03, 19.74], [-8.63, 0.28, 19.74], [0.0, 3.59, 19.74], [0.0, 6.34, 19.74], [0.0, 4.97, 20.69], [-10.03, 4.97, 21.67], [-7.23, 4.97, 21.67], [-8.63, 3.31, 21.85], [-8.63, 0.0, 21.85], [-7.23, 1.66, 22.03], [-10.03, 1.66, 22.03], [-11.5, 1.67, 22.98], [-11.47, 3.16, 23.73], [-11.49, 0.37, 24.0], [-8.66, 3.65, 24.0], [-8.61, 6.32, 24.01], [-8.64, 4.98, 24.99], [-7.13, 4.92, 25.94], [-10.19, 5.01, 25.92], [-0.05, 3.37, 25.8], [-0.13, 0.09, 26.14], [-10.29, 1.76, 26.25], [-7.08, 1.59, 26.26], [-8.69, 1.55, 27.14], [-8.63, 2.7, 28.28], [-8.79, 0.06, 27.8], [-2.99, 3.39, 46.74], [-4.91, 4.49, 45.93], [-2.99, 5.59, 45.13], [-4.91, 4.49, 43.59], [-3.0, 5.6, 42.8], [-2.99, 3.39, 42.01], [-2.99, 5.6, 40.44], [-2.99, 3.39, 39.65], [-4.91, 4.49, 38.86], [-2.99, 3.39, 37.3], [-4.91, 4.5, 36.51], [-2.99, 5.6, 35.72], [-4.9, 4.53, 34.14], [-2.98, 5.61, 33.37], [-2.96, 3.44, 32.55], [-3.13, 5.57, 30.81], [-2.85, 3.4, 30.17], [-5.64, 3.77, 28.28], [-6.82, 3.39, 46.74], [-8.74, 4.49, 45.93], [-6.82, 5.59, 45.13], [-8.74, 4.49, 43.59], [-6.83, 5.6, 42.8], [-6.83, 3.39, 42.01], [-6.83, 5.6, 40.44], [-6.83, 3.39, 39.65], [-8.74, 4.49, 38.86], [-6.83, 3.39, 37.3], [-8.74, 4.5, 36.51], [-6.83, 5.6, 35.72], [-8.75, 4.48, 34.15], [-6.82, 5.57, 33.33], [-6.84, 3.35, 32.6], [-6.46, 5.42, 30.98], [-6.98, 3.32, 30.15], [-8.75, 4.62, 29.92], [-4.91, 0.08, 46.74], [-6.83, 1.18, 45.93], [-4.91, 2.28, 45.13], [-6.83, 1.18, 43.59], [-4.91, 2.29, 42.8], [-4.91, 0.08, 42.01], [-4.91, 2.29, 40.44], [-4.91, 0.08, 39.65], [-6.83, 1.18, 38.86], [-4.91, 0.08, 37.3], [-6.83, 1.19, 36.51], [-4.91, 2.29, 35.72], [-6.81, 1.17, 34.16], [-4.91, 2.36, 33.38], [-4.86, 0.19, 32.62], [-4.86, 2.51, 30.96], [-4.94, 0.29, 30.39], [-6.76, 1.11, 29.54], [-10.66, 3.39, 46.74], [-1.07, 4.49, 45.93], [-10.66, 5.59, 45.13], [-1.08, 4.49, 43.59], [-10.66, 5.6, 42.8], [-10.66, 3.39, 42.01], [-10.66, 5.6, 40.44], [-10.66, 3.39, 39.65], [-1.08, 4.49, 38.86], [-10.66, 3.39, 37.3], [-1.08, 4.5, 36.51], [-10.66, 5.6, 35.72], [-1.08, 4.5, 34.16], [-10.67, 5.59, 33.35], [-10.69, 3.37, 32.57], [-10.74, 5.69, 31.08], [-10.59, 3.39, 30.27], [-0.91, 4.48, 29.45], [-8.74, 0.08, 46.74], [-10.66, 1.18, 45.93], [-8.74, 2.28, 45.13], [-10.66, 1.18, 43.59], [-8.75, 2.29, 42.8], [-8.74, 0.08, 42.01], [-8.74, 2.29, 40.44], [-8.74, 0.08, 39.65], [-10.66, 1.18, 38.86], [-8.74, 0.08, 37.3], [-10.66, 1.19, 36.51], [-8.74, 2.29, 35.72], [-10.67, 1.16, 34.13], [-8.74, 2.26, 33.39], [-8.67, 0.03, 32.55], [-8.77, 2.24, 31.12], [-8.82, 0.16, 30.19], [-10.74, 1.25, 29.48], [-1.07, 0.08, 46.74], [-2.99, 1.18, 45.93], [-1.07, 2.28, 45.13], [-2.99, 1.18, 43.59], [-1.08, 2.29, 42.8], [-1.08, 0.08, 42.01], [-1.08, 2.29, 40.44], [-1.08, 0.08, 39.65], [-2.99, 1.18, 38.86], [-1.08, 0.08, 37.3], [-2.99, 1.19, 36.51], [-1.08, 2.29, 35.72], [-2.99, 1.22, 34.17], [-1.09, 2.27, 33.35], [-1.18, 0.06, 32.54], [-1.16, 2.22, 30.99], [-1.06, 0.05, 30.11], [-3.26, 1.18, 29.21]], "relaxed_positions_A": [[-2.87, 3.61, 7.05], [-2.87, 6.29, 7.02], [-2.88, 4.96, 7.93], [-1.33, 4.97, 8.97], [-4.44, 4.97, 8.95], [-5.76, 3.35, 9.26], [-5.76, 6.58, 9.26], [-4.41, 1.65, 9.31], [-1.35, 1.66, 9.31], [-2.88, 1.66, 10.27], [-2.88, 2.99, 11.25], [-2.88, 0.32, 11.25], [-5.75, 3.58, 11.36], [-5.75, 6.35, 11.36], [-5.75, 4.97, 12.27], [-4.28, 4.97, 13.22], [-1.48, 4.97, 13.22], [-2.88, 3.31, 13.4], [-2.88, 0.0, 13.4], [-1.48, 1.66, 13.59], [-4.28, 1.66, 13.59], [-5.75, 1.66, 14.57], [-5.75, 3.03, 15.51], [-5.75, 0.28, 15.51], [-2.88, 3.59, 15.52], [-2.88, 6.34, 15.52], [-2.88, 4.97, 16.46], [-1.4, 4.97, 17.44], [-4.35, 4.97, 17.44], [-5.75, 3.31, 17.63], [-5.75, 0.0, 17.63], [-4.35, 1.66, 17.81], [-1.4, 1.66, 17.81], [-2.88, 1.66, 18.79], [-2.88, 3.03, 19.74], [-2.88, 0.28, 19.74], [-5.75, 3.59, 19.74], [-5.75, 6.34, 19.74], [-5.75, 4.97, 20.69], [-4.28, 4.97, 21.67], [-1.48, 4.97, 21.67], [-2.88, 3.31, 21.85], [-2.88, 0.0, 21.85], [-1.48, 1.66, 22.03], [-4.28, 1.66, 22.03], [-5.74, 1.63, 23.02], [-5.7, 2.89, 24.1], [-5.74, 0.19, 23.84], [-2.93, 3.63, 23.94], [-2.94, 6.34, 23.97], [-2.93, 4.97, 24.91], [-1.42, 4.99, 25.82], [-4.39, 4.95, 25.95], [-5.69, 3.22, 26.28], [-5.77, 6.59, 25.93], [-4.33, 1.43, 26.58], [-1.6, 1.9, 25.79], [-2.62, 1.66, 27.21], [-2.57, 3.16, 27.82], [-1.43, 0.42, 27.77], [-8.62, 3.61, 7.05], [-8.62, 6.29, 7.02], [-8.63, 4.96, 7.93], [-7.08, 4.97, 8.97], [-10.19, 4.97, 8.95], [-0.01, 3.35, 9.26], [-0.01, 6.58, 9.26], [-10.16, 1.65, 9.31], [-7.11, 1.66, 9.31], [-8.63, 1.66, 10.27], [-8.63, 2.99, 11.25], [-8.63, 0.32, 11.25], [-11.5, 3.58, 11.36], [-11.5, 6.35, 11.36], [-11.5, 4.97, 12.27], [-10.03, 4.97, 13.22], [-7.23, 4.97, 13.22], [-8.63, 3.31, 13.4], [-8.63, 0.0, 13.4], [-7.23, 1.66, 13.59], [-10.03, 1.66, 13.59], [0.0, 1.66, 14.57], [0.0, 3.03, 15.51], [0.0, 0.28, 15.51], [-8.63, 3.59, 15.52], [-8.63, 6.34, 15.52], [-8.63, 4.97, 16.46], [-7.15, 4.97, 17.44], [-10.1, 4.97, 17.44], [0.0, 3.31, 17.63], [0.0, 0.0, 17.63], [-10.1, 1.66, 17.81], [-7.15, 1.66, 17.81], [-8.63, 1.66, 18.79], [-8.63, 3.03, 19.74], [-8.63, 0.28, 19.74], [0.0, 3.59, 19.74], [0.0, 6.34, 19.74], [0.0, 4.97, 20.69], [-10.03, 4.97, 21.67], [-7.23, 4.97, 21.67], [-8.63, 3.31, 21.85], [-8.63, 0.0, 21.85], [-7.23, 1.66, 22.03], [-10.03, 1.66, 22.03], [-11.5, 1.68, 22.98], [-11.48, 3.16, 23.73], [-11.49, 0.37, 24.0], [-8.66, 3.65, 24.0], [-8.61, 6.32, 24.01], [-8.65, 4.98, 24.99], [-7.13, 4.92, 25.94], [-10.2, 5.01, 25.93], [-0.06, 3.38, 25.79], [-0.13, 0.1, 26.14], [-10.3, 1.77, 26.26], [-7.09, 1.6, 26.25], [-8.69, 1.55, 27.13], [-8.62, 2.69, 28.28], [-8.79, 0.07, 27.79], [-2.98, 3.39, 46.71], [-4.9, 4.49, 45.9], [-2.98, 5.6, 45.11], [-4.9, 4.5, 43.56], [-2.99, 5.6, 42.78], [-2.99, 3.39, 41.98], [-2.99, 5.6, 40.41], [-2.99, 3.39, 39.62], [-4.9, 4.5, 38.84], [-2.99, 3.4, 37.27], [-4.9, 4.5, 36.48], [-2.99, 5.6, 35.69], [-4.9, 4.53, 34.13], [-2.98, 5.62, 33.36], [-2.96, 3.44, 32.54], [-3.12, 5.57, 30.81], [-2.85, 3.41, 30.17], [-5.65, 3.76, 28.27], [-6.82, 3.39, 46.71], [-8.74, 4.49, 45.9], [-6.82, 5.6, 45.11], [-8.74, 4.5, 43.56], [-6.82, 5.6, 42.78], [-6.82, 3.39, 41.98], [-6.82, 5.6, 40.41], [-6.82, 3.39, 39.62], [-8.74, 4.5, 38.84], [-6.82, 3.4, 37.27], [-8.74, 4.5, 36.48], [-6.82, 5.6, 35.69], [-8.75, 4.49, 34.14], [-6.82, 5.57, 33.32], [-6.84, 3.35, 32.59], [-6.42, 5.39, 30.97], [-6.97, 3.32, 30.14], [-8.75, 4.62, 29.93], [-4.9, 0.08, 46.71], [-6.82, 1.18, 45.9], [-4.9, 2.29, 45.11], [-6.82, 1.19, 43.56], [-4.91, 2.29, 42.78], [-4.9, 0.08, 41.98], [-4.9, 2.29, 40.41], [-4.9, 0.08, 39.62], [-6.82, 1.19, 38.84], [-4.9, 0.09, 37.27], [-6.82, 1.19, 36.48], [-4.9, 2.29, 35.69], [-6.81, 1.17, 34.14], [-4.91, 2.36, 33.37], [-4.86, 0.19, 32.6], [-4.86, 2.51, 30.95], [-4.93, 0.28, 30.38], [-6.77, 1.09, 29.55], [-10.65, 3.39, 46.71], [-1.07, 4.49, 45.9], [-10.65, 5.6, 45.11], [-1.07, 4.5, 43.56], [-10.66, 5.6, 42.78], [-10.66, 3.39, 41.98], [-10.66, 5.6, 40.41], [-10.66, 3.39, 39.62], [-1.07, 4.5, 38.84], [-10.66, 3.4, 37.27], [-1.07, 4.5, 36.48], [-10.66, 5.6, 35.69], [-1.08, 4.5, 34.14], [-10.66, 5.59, 33.33], [-10.69, 3.38, 32.57], [-10.74, 5.69, 31.07], [-10.59, 3.4, 30.27], [-0.91, 4.48, 29.46], [-8.73, 0.08, 46.71], [-10.65, 1.18, 45.9], [-8.73, 2.29, 45.11], [-10.66, 1.19, 43.56], [-8.74, 2.29, 42.78], [-8.74, 0.08, 41.98], [-8.74, 2.29, 40.41], [-8.74, 0.08, 39.62], [-10.66, 1.19, 38.84], [-8.74, 0.09, 37.27], [-10.66, 1.19, 36.48], [-8.74, 2.29, 35.69], [-10.66, 1.16, 34.11], [-8.73, 2.26, 33.37], [-8.67, 0.02, 32.53], [-8.76, 2.23, 31.11], [-8.83, 0.15, 30.18], [-10.74, 1.25, 29.48], [-1.07, 0.08, 46.71], [-2.99, 1.18, 45.9], [-1.07, 2.29, 45.11], [-2.99, 1.19, 43.56], [-1.07, 2.29, 42.78], [-1.07, 0.08, 41.98], [-1.07, 2.29, 40.41], [-1.07, 0.08, 39.62], [-2.99, 1.19, 38.84], [-1.07, 0.09, 37.27], [-2.99, 1.19, 36.48], [-1.07, 2.29, 35.69], [-2.99, 1.22, 34.15], [-1.08, 2.28, 33.34], [-1.17, 0.07, 32.53], [-1.16, 2.23, 30.98], [-1.06, 0.06, 30.1], [-3.25, 1.19, 29.21]], "largest_force_eV_per_A": 0.022}, "notes_on_the_results": {"warnings": ["Alone, the slab of InVO₄ has states deep in its gap, as a face that isn't fully reconstructed does. Its bare levels, the dipole and the work may therefore be far from a real surface's, and so may the line-up where the crystals hardly bond.", "The joined cell has rearranged, moving an atom of O in InVO₄ by 1.5 Å and an atom of F in CaF₂ by 1.5 Å, and another search could end elsewhere.", "The crystals have begun to react or mix, and the values include that. These atoms have lost at least half of their shortest bonds to their own crystal, and are bonded to the other: 1 F of CaF₂ (from Ca to In).", "Alone, the slab of InVO₄ has rearranged, moving an atom of O by 1.2 Å, much as in the joined cell. Its bare levels are that slab's, and the work is measured against it."]}, "run_times": ["structure search with the learned potential PET-MAD and D3 (228 atoms): 585 s on 16 vCPUs (Intel Xeon).", "r²SCAN+rVV10 potentials and edges of a bulk crystal in our DFT code, 2 runs (3 to 12 atoms): 9 s each on 16 vCPUs (AMD EPYC, Intel Xeon).", "HSE06 band edges of a bulk crystal in our DFT code, 2 runs (3 to 12 atoms): 5 to 11 s each on 16 vCPUs (Intel Xeon).", "r²SCAN+rVV10 relaxation of a slab in our DFT code, 3 runs (108 to 228 atoms): 149 to 504 s each on 16 vCPUs (AMD EPYC).", "r²SCAN+rVV10 single point of a slab in our DFT code, 3 runs (108 to 228 atoms): 53 to 323 s each on 16 vCPUs (AMD EPYC, Intel Xeon)."]}